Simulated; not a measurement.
{"what": "One Ar atom of 15 eV hits bare TiN(100), along the normal, as an ion from a plasma would", "aimed_at": "point 1 of an evenly scattered sequence", "series": "Other records change one of the energy, the projectile, the angle, the aim and the surface.", "method": "Born–Oppenheimer dynamics on r²SCAN forces from plane-wave PAW DFT in VASP, at a cutoff of 400 eV, with the PAW files Ti_sv_GW, N_GW_new and Ar_GW, the Γ point, Gaussian smearing of 0.2 eV and no dipole correction. Our script moved the atoms by velocity Verlet, with a varying time step. The slab was relaxed in r²SCAN, to forces of 0.03 eV/Å, and starts at rest, with no thermal or zero-point motion. The Ar arrives as a neutral atom with 15 eV far from the surface, and stands for an ion that has been neutralised on its way in. The atoms at the slab's back are on weak springs, with friction and a mass of at least 16 daltons, so that they take up the shock as a deep solid would. Atoms over 5.3 Å to the side of the first contact have a weaker friction, which takes up what would have spread sideways, unless the projectile has touched them or they're off their sites. Spin-polarised states are tried as atoms come loose, but only for H and for those with two or more unpaired electrons when free, and not always for fast ones, which can be taken out from 1 Å beyond a bond's length. If a trial's state is lower, and the atom or group that gains the moment is loose, that gets the difference back as motion, having been pulled back by too high a state. Otherwise the difference is lost. Whatever comes clear of the slab is taken out of the cell, and its energy is corrected for the rest of its way by calculating it and the slab apart. The run ends 60 fs after the last atom had 1 eV or was on its way out, or at a limit of time or steps. It goes on for up to 510 fs after the hardest collision while a halogen, or a projectile heavier than He, is driven in and most of the energy is potential, since it may then rebound. If a bond has changed, an atom other than H is over 2 Å from its place, or the slab has gained or lost an atom, it's then relaxed with its back held, which is a sudden quench.", "surface": "The slab was cut from the bulk crystal, with 4 atomic layers. The lowest 2 are held at the bulk's places. For this impact it was repeated sideways, to 2.5 times the area and thickened by 2.1 Å of its crystal. The cell is Ti₁₀₀N₁₀₀, over 178 Å², and 8.5 Å thick. Here only 40 atoms count as its back, and the rest are free.", "known_errors": "This is one trajectory, and no yield or mean. The first collision changes smoothly with the aim and the energy, but what leaves and what damage stays can change wholly with a shift of a few tenths of an Å, as a real surface's vibrations would bring. The surface is undamaged, where one under a plasma is soon disordered. The electrons stay in their ground state, so an ion's neutralisation energy and any heating of the electrons are left out. The usual cells' sizes and frictions were tested with the learned potential NEP89 and a ZBL repulsion, on 780 impacts of Ar at 25 to 75 eV on 13 surfaces, against cells of about 800 to 1,500 atoms, which for the amorphous ones were wider but no deeper. The projectile's fate was the same in 97%, and the energy that it kept differed by a mean 0.4% of the impact's. Where either cell lost an atom off its top, both lost as many in about 70%. The counts of broken bonds differed by 28% of their mean. This sort of impact hasn't been checked against measurements.", "depths": "Depths count down from the host's top, which is the highest atom of its own elements in the slab at rest, outside any loose molecule, and are negative above that. Bonds are judged by distance.", "first_atoms_near_the_line_of_flight_in_r²SCAN": [{"atom": "N", "depth_Å": 0.0, "off_the_line_by_Å": 1.08, "bonded_to": "5 Ti", "its_shortest_bond_Å": 2.12, "Bader_charge_e": -1.77}, {"atom": "Ti", "depth_Å": 0.18, "off_the_line_by_Å": 1.12, "bonded_to": "5 N", "its_shortest_bond_Å": 1.99, "Bader_charge_e": 1.83}, {"atom": "Ti", "depth_Å": 2.18, "off_the_line_by_Å": 1.08, "bonded_to": "6 N", "its_shortest_bond_Å": 2.11, "Bader_charge_e": 1.76}, {"atom": "N", "depth_Å": 2.16, "off_the_line_by_Å": 1.12, "bonded_to": "6 Ti", "its_shortest_bond_Å": 1.99, "Bader_charge_e": -1.83}], "outcome_in_r²SCAN": "The Ar is reflected, and keeps 3.96 eV (26.4% of its energy). Nothing else leaves within 205 fs. No bond is left broken or new.", "the_trajectory_in_r²SCAN": {"fs": 205, "steps": 83, "the_projectile's_greatest_depth_Å": -1.01, "its_closest_approaches_Å": {"N": 1.98, "Ti": 1.81}, "what_came_clear": [{"what": "Ar", "through": "the top", "clear_after_fs": 146, "kinetic_energy_far_away_eV": 3.96, "degrees_from_the_normal": 16, "turned_by_degrees": 164, "cost_of_the_rest_of_its_way_when_taken_out_eV": 0.02}], "greatest_kinetic_energy_of_one_of_the_slab's_atoms_eV": {"Ti": {"in_the_trajectory": 3.68, "from_a_head-on_collision_of_two_free_atoms": 14.88}, "N": {"in_the_trajectory": 1.7, "from_a_head-on_collision_of_two_free_atoms": 11.53}}, "where_the_energy_is_at_the_end_eV": {"the_motion_of_all_that_left": 3.96, "the_motion_of_all_that_stayed": 4.49, "potential_energy": 4.51, "taken_up_by_friction": 1.96, "lost_by_the_total's_error": 0.09}, "some_steps": {"columns": ["fs", "the projectile's depth, Å", "its kinetic energy, eV", "its nearest atom, Å", "the slab's kinetic energy, eV", "the potential energy, eV"], "rows": [[1.3, -3.94, 15.03, "N 4.09", 0.0, -0.03], [8.9, -3.29, 14.94, "N 3.46", 0.0, -0.03], [16.6, -2.64, 14.72, "N 2.86", 0.0, 0.16], [24.4, -1.99, 13.25, "N 2.30", 0.06, 1.55], [33.3, -1.36, 6.79, "Ti 1.92", 1.26, 6.82], [38.0, -1.14, 2.57, "Ti 1.81", 3.0, 9.33], [61.5, -1.17, 1.22, "N 2.35", 3.71, 9.94], [81.2, -1.74, 2.93, "N 2.51", 3.68, 8.22], [98.0, -2.4, 3.79, "N 3.01", 5.36, 5.61], [112.0, -2.98, 3.97, "N 3.43", 5.91, 4.72], [126.1, -3.57, 4.0, "N 3.74", 5.73, 4.66], [140.1, -4.16, 3.98, "N 4.06", 5.52, 4.61], [182.2, null, null, null, 4.74, 4.66]]}}, "the_hardest_collision": {"about": "The step with the greatest force on the projectile, before anything had left. Its potential energy counts from the slab at rest and the projectile far away, and is a single point in each method on r²SCAN's structures. ", "fs": 38.0, "depth_Å": -1.14, "nearest_atom": "Ti", "distance_Å": 1.81, "r²SCAN_force_eV_per_Å": 21.8, "the_projectile's_kinetic_energy_eV": 2.57, "potential_energy_eV": {"r²SCAN": 9.33, "r²SCAN+rVV10": 9.12, "PBEsol": 8.62, "RPBE": 10.01}, "the_methods'_spread": "1.39 eV, which is 9% of the impact's energy"}, "starting_structure": {"about": "36 atoms at and beneath the first contact, relaxed in r²SCAN. All places are in Cartesian Å, with x and y from the aim, and z from the host's top. The line of flight crosses x = y = 0 at z = 1.98.", "cell": [[12.673, 4.224, 0.0], [-4.224, 12.673, 0.0], [0.0, 0.0, 22.5]], "atoms": ["N -1.04 -0.31 0.00", "N 1.08 1.80 0.00", "N 1.08 -2.43 0.00", "N 3.19 -0.31 0.00", "N -3.15 1.80 0.00", "N -3.15 -2.43 0.00", "N -1.04 3.91 0.00", "N -1.04 -4.54 0.00", "Ti 1.08 -0.31 -0.18", "Ti -1.04 1.80 -0.18", "Ti -1.04 -2.43 -0.18", "Ti -3.15 -0.31 -0.18", "Ti 3.19 1.80 -0.18", "Ti 3.19 -2.43 -0.18", "Ti 1.08 3.91 -0.18", "Ti 1.08 -4.54 -0.18", "Ti -3.15 3.91 -0.18", "N 1.08 -0.31 -2.16", "N -1.04 1.80 -2.16", "N -1.04 -2.43 -2.16", "N -3.15 -0.31 -2.16", "N 3.19 1.80 -2.16", "N 3.19 -2.43 -2.16", "N 1.08 3.91 -2.16", "Ti -1.04 -0.31 -2.18", "Ti 1.08 1.80 -2.18", "Ti 1.08 -2.43 -2.18", "Ti 3.19 -0.31 -2.18", "Ti -3.15 1.80 -2.18", "Ti -3.15 -2.43 -2.18", "Ti -1.04 3.91 -2.18", "Ti 1.08 -0.31 -4.26", "Ti -1.04 1.80 -4.26", "Ti -1.04 -2.43 -4.26", "N -1.04 -0.31 -4.28", "N 1.08 1.80 -4.28"]}, "run_times": ["r²SCAN relaxation in VASP, 2 runs (200 atoms): 3,911 to 8,617 s each on 32 vCPUs (AMD EPYC).", "single points of a free atom or molecule in VASP, in several spin states (r²SCAN) (1 atoms): 32 s on 16 vCPUs (AMD EPYC).", "a leg of a r²SCAN trajectory in VASP, 3 runs (201 atoms): 6,525 to 12,972 s each on 32 vCPUs (Intel Xeon).", "single points in VASP (r²SCAN, r²SCAN+rVV10, PBEsol, RPBE), 2 runs (200 to 201 atoms): 2,198 to 2,329 s each on 32 vCPUs (AMD EPYC).", "single points of a free atom or molecule in VASP, in several spin states (r²SCAN, r²SCAN+rVV10, PBEsol, RPBE) (1 atoms): 54 s on 16 vCPUs (AMD EPYC).", "r²SCAN single point in VASP, with Bader's charges by critic2 (200 atoms): 1,158 s on 32 vCPUs (AMD EPYC)."]}